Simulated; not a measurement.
{"series": "Local modes of an atom on a site of Ga in zinc-blende GaAs", "what_changes": "the atom, with its charge", "about": "These values are gathered from the members' own records, and the series may have further members that aren't given here. A pair of members is compared in the methods that have both. The methods disagree on it if two put it in opposite orders, each by more than any stated margin, and it's otherwise too close to tell if one is within that margin. Signs are counted likewise. A percentage is null where the mean size is within the margin. Agreement between methods doesn't show that they're right.", "quantities": [{"quantity": "the harmonic wavenumber of the highest local vibrational mode of the defect's light atoms and their neighbours, in cm⁻¹", "methods_and_checks": ["Plane-wave PAW DFT in VASP, by finite displacements, in cells of 64 to 224 sites. Each method relaxes the defect itself, on one fixed lattice. A mode counts as local only outside the host's phonon bands, so a defect with none may still vibrate faster than one whose mode lies in a gap between them. Another method's value is for the mode that is highest in r²SCAN, though it may not be that method's own highest. It's r²SCAN's value times their ratio, which may be from a smaller cell or fewer k-points. A small v is a vacancy. For modes of heavier atoms, r²SCAN passed a check against 45 measured lines in semiconductors, with none in an oxide. It found no mode for one. Its harmonic values of the rest were 2.0% off on average and 9% at worst, and its changes between defects in one host were 8% off, with the right sign in 269 of the 270 that were over 3%. HSE06 was about 2% off, and PBEsol and RPBE 3 to 4% too low."], "members": [{"member": "Li_Ga(-2)", "note": "In r²SCAN it lies 58% above the host's phonon bands. The light atom with the largest share is Li (93%), which is nearest to As at 2.41 Å and As at 2.41 Å.", "r²SCAN": 450.0, "HSE06": 454.0, "PBEsol": 448.0, "RPBE": 471.0}, {"member": "Be_Ga(-1)", "note": "In r²SCAN it lies 64% above the host's phonon bands. The light atom with the largest share is Be (93%), which is nearest to As at 2.30 Å and As at 2.30 Å.", "r²SCAN": 468.0, "HSE06": 478.0, "PBEsol": 474.0, "RPBE": 490.0}, {"member": "B_Ga(0)", "note": "In r²SCAN it lies 72% above the host's phonon bands. The light atom with the largest share is B (94%), which is nearest to As at 2.18 Å and As at 2.18 Å.", "r²SCAN": 491.0, "HSE06": 513.0, "PBEsol": 495.0, "RPBE": 503.0}, {"member": "Si_Ga(+1)", "note": "In r²SCAN it lies 31% above the host's phonon bands. The light atom with the largest share is Si (81%), which is nearest to As at 2.40 Å and As at 2.40 Å.", "r²SCAN": 374.0, "HSE06": 387.0, "PBEsol": 366.0, "RPBE": 383.0}, {"member": "P_Ga(+1)", "note": "In r²SCAN it lies 5% above the host's phonon bands, but so near them that the longest longitudinal optical waves, which the cell lacks, may reach it. The light atom with the largest share is P (64%), which is nearest to As at 2.45 Å and As at 2.46 Å.", "r²SCAN": 299.0, "HSE06": 308.0, "PBEsol": 302.0, "RPBE": 292.0}, {"member": "P_Ga(+2)", "note": "In r²SCAN it lies 18% above the host's phonon bands. The light atom with the largest share is P (80%), which is nearest to As at 2.39 Å and As at 2.39 Å.", "r²SCAN": 337.0, "HSE06": 343.0, "PBEsol": 328.0, "RPBE": 339.0}], "agreement": {"margin": 10.0, "all methods": {"on_each_member's_sign": {"agree": 6, "disagree": 0}, "on_each_pair's_order": {"agree": 15, "disagree": 0}}, "HSE06 against r²SCAN": {"on_each_member's_sign": {"agree": 6, "disagree": 0}, "on_each_pair's_order": {"agree": 15, "disagree": 0}, "mean_difference": 10.7, "mean_absolute_difference_as_percent_of_the_mean_size": 2.6, "mean_absolute_difference_in_changes_between_members_as_percent_of_their_mean_size": 7.8}, "PBEsol against r²SCAN": {"on_each_member's_sign": {"agree": 6, "disagree": 0}, "on_each_pair's_order": {"agree": 15, "disagree": 0}, "mean_difference": -1.0, "mean_absolute_difference_as_percent_of_the_mean_size": 1.3, "mean_absolute_difference_in_changes_between_members_as_percent_of_their_mean_size": 8.1}, "RPBE against r²SCAN": {"on_each_member's_sign": {"agree": 6, "disagree": 0}, "on_each_pair's_order": {"agree": 15, "disagree": 0}, "mean_difference": 9.83, "mean_absolute_difference_as_percent_of_the_mean_size": 3.0, "mean_absolute_difference_in_changes_between_members_as_percent_of_their_mean_size": 14.3}}}]}